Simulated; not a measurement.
{"series": "Diffusion of B in place of Si, with one Si vacancy, along grain boundaries of NiSi (MnP type)", "what_changes": "the boundary", "about": "These values are gathered from the members' own records, and the series may have further members that aren't given here. A pair of members is compared in the methods that have both. The methods disagree on it if two put it in opposite orders, each by more than any stated margin, and it's otherwise too close to tell if one is within that margin. Signs are counted likewise. A percentage is null where the mean size is within the margin. Agreement between methods doesn't show that they're right.", "quantities": [{"quantity": "migration barrier in the easiest direction, in eV", "methods_and_checks": ["r²SCAN forms and saddles in the DFT code, from a learned potential's search, with the other methods as single points on those structures, scaled to their own lattices. They're at 0 K, with one defect in a small periodic cell. Each migration barrier counts from the lowest state in its own cell, so a boundary that binds the mover can have a higher one than the crystal and still carry more. A migration barrier leaves out the cost of forming the defect. Antisites weren't sought beside a guest, while one of the host's own defects stands for any small group that was found with that atom less or more. Too few measurements could be compared to pass or fail our migration barriers in conducting compounds. The mean error of r²SCAN was 1.56 eV for 3 loosely measured activation energies of guests in films of TiN (205% of their size, with all of ours too high). Such measurements disagree widely, and a film may have open gaps between its grains."], "members": [{"member": "(011) twin boundary", "r²SCAN": 1.05, "PBEsol": 0.95, "RPBE": 0.91}, {"member": "(101) twin boundary", "r²SCAN": 1.14, "PBEsol": 1.24, "RPBE": 1.03}, {"member": "(110) twin boundary", "note": "For B in place of Si, with one Si vacancy, at the boundary: its route along [001] passes a form with an atom on another element's site, and such routes weren't sought systematically.", "r²SCAN": 1.35, "PBEsol": 1.32, "RPBE": 1.16}, {"member": "(111) twin boundary", "note": "At the boundary a lone Si vacancy's lowest route passes through antisites in r²SCAN. Those weren't sought systematically beside the guest, so the guest's barrier may be too high, and its values don't compare with that vacancy's.", "r²SCAN": 1.81, "PBEsol": 2.17, "RPBE": 1.63}], "agreement": {"margin": 0.05, "all methods": {"on_each_member's_sign": {"agree": 4, "disagree": 0}, "on_each_pair's_order": {"agree": 6, "disagree": 0}}, "PBEsol against r²SCAN": {"on_each_member's_sign": {"agree": 4, "disagree": 0}, "on_each_pair's_order": {"agree": 6, "disagree": 0}, "mean_difference": 0.0825, "mean_absolute_difference_as_percent_of_the_mean_size": 11.0, "mean_absolute_difference_in_changes_between_members_as_percent_of_their_mean_size": 60.6}, "RPBE against r²SCAN": {"on_each_member's_sign": {"agree": 4, "disagree": 0}, "on_each_pair's_order": {"agree": 6, "disagree": 0}, "mean_difference": -0.155, "mean_absolute_difference_as_percent_of_the_mean_size": 11.6, "mean_absolute_difference_in_changes_between_members_as_percent_of_their_mean_size": 11.2}}}, {"quantity": "segregation energy of the lowest state, in eV (negative where it's bound)", "methods_and_checks": ["r²SCAN forms and saddles in the DFT code, from a learned potential's search, with the other methods as single points on those structures, scaled to their own lattices. They're at 0 K, with one defect in a small periodic cell. Each migration barrier counts from the lowest state in its own cell, so a boundary that binds the mover can have a higher one than the crystal and still carry more. A migration barrier leaves out the cost of forming the defect. Antisites weren't sought beside a guest, while one of the host's own defects stands for any small group that was found with that atom less or more. Too few measurements could be compared to pass or fail our migration barriers in conducting compounds. The mean error of r²SCAN was 1.56 eV for 3 loosely measured activation energies of guests in films of TiN (205% of their size, with all of ours too high). Such measurements disagree widely, and a film may have open gaps between its grains. "], "members": [{"member": "(011) twin boundary", "r²SCAN": -0.44, "PBEsol": -0.49, "RPBE": -0.41}, {"member": "(101) twin boundary", "r²SCAN": -0.05, "PBEsol": -0.06, "RPBE": -0.05}, {"member": "(110) twin boundary", "note": "For B in place of Si, with one Si vacancy, at the boundary: its route along [001] passes a form with an atom on another element's site, and such routes weren't sought systematically.", "r²SCAN": -1.0, "PBEsol": -1.07, "RPBE": -0.87}, {"member": "(111) twin boundary", "note": "At the boundary a lone Si vacancy's lowest route passes through antisites in r²SCAN. Those weren't sought systematically beside the guest, so the guest's barrier may be too high, and its values don't compare with that vacancy's.", "r²SCAN": -0.71, "PBEsol": -1.11, "RPBE": -0.73}], "agreement": {"margin": 0.05, "all methods": {"on_each_member's_sign": {"agree": 3, "disagree": 0, "too_close_to_tell": 1}, "on_each_pair's_order": {"agree": 5, "disagree": 0, "too_close_to_tell": 1}}, "PBEsol against r²SCAN": {"on_each_member's_sign": {"agree": 3, "disagree": 0, "too_close_to_tell": 1}, "on_each_pair's_order": {"agree": 5, "disagree": 0, "too_close_to_tell": 1}, "mean_difference": -0.133, "mean_absolute_difference_as_percent_of_the_mean_size": 24.1, "mean_absolute_difference_in_changes_between_members_as_percent_of_their_mean_size": 38.1}, "RPBE against r²SCAN": {"on_each_member's_sign": {"agree": 3, "disagree": 0, "too_close_to_tell": 1}, "on_each_pair's_order": {"agree": 6, "disagree": 0}, "mean_difference": 0.035, "mean_absolute_difference_as_percent_of_the_mean_size": 8.2, "mean_absolute_difference_in_changes_between_members_as_percent_of_their_mean_size": 15.4}}}, {"quantity": "migration barrier in the easiest direction less the perfect crystal's, in eV", "methods_and_checks": ["r²SCAN forms and saddles in the DFT code, from a learned potential's search, with the other methods as single points on those structures, scaled to their own lattices. They're at 0 K, with one defect in a small periodic cell. Each migration barrier counts from the lowest state in its own cell, so a boundary that binds the mover can have a higher one than the crystal and still carry more. A migration barrier leaves out the cost of forming the defect. Antisites weren't sought beside a guest, while one of the host's own defects stands for any small group that was found with that atom less or more. Too few measurements could be compared to pass or fail our migration barriers in conducting compounds. The mean error of r²SCAN was 1.56 eV for 3 loosely measured activation energies of guests in films of TiN (205% of their size, with all of ours too high). Such measurements disagree widely, and a film may have open gaps between its grains."], "members": [{"member": "(011) twin boundary", "r²SCAN": 0.18, "PBEsol": 0.03, "RPBE": 0.14}, {"member": "(101) twin boundary", "r²SCAN": 0.27, "PBEsol": 0.32, "RPBE": 0.25}, {"member": "(110) twin boundary", "note": "For B in place of Si, with one Si vacancy, at the boundary: its route along [001] passes a form with an atom on another element's site, and such routes weren't sought systematically.", "r²SCAN": 0.48, "PBEsol": 0.39, "RPBE": 0.38}, {"member": "(111) twin boundary", "note": "At the boundary a lone Si vacancy's lowest route passes through antisites in r²SCAN. Those weren't sought systematically beside the guest, so the guest's barrier may be too high, and its values don't compare with that vacancy's.", "r²SCAN": 0.94, "PBEsol": 1.25, "RPBE": 0.86}], "agreement": {"margin": 0.05, "all methods": {"on_each_member's_sign": {"agree": 3, "disagree": 0, "too_close_to_tell": 1}, "on_each_pair's_order": {"agree": 6, "disagree": 0}}, "PBEsol against r²SCAN": {"on_each_member's_sign": {"agree": 3, "disagree": 0, "too_close_to_tell": 1}, "on_each_pair's_order": {"agree": 6, "disagree": 0}, "mean_difference": 0.03, "mean_absolute_difference_as_percent_of_the_mean_size": 32.1, "mean_absolute_difference_in_changes_between_members_as_percent_of_their_mean_size": 61.0}, "RPBE against r²SCAN": {"on_each_member's_sign": {"agree": 4, "disagree": 0}, "on_each_pair's_order": {"agree": 6, "disagree": 0}, "mean_difference": -0.06, "mean_absolute_difference_as_percent_of_the_mean_size": 12.8, "mean_absolute_difference_in_changes_between_members_as_percent_of_their_mean_size": 11.2}}}, {"quantity": "activation energy of that mover's dilute flux in the easiest direction less the perfect crystal's, in eV (with the segregation energy counted)", "methods_and_checks": ["r²SCAN forms and saddles in the DFT code, from a learned potential's search, with the other methods as single points on those structures, scaled to their own lattices. They're at 0 K, with one defect in a small periodic cell. Each migration barrier counts from the lowest state in its own cell, so a boundary that binds the mover can have a higher one than the crystal and still carry more. A migration barrier leaves out the cost of forming the defect. Antisites weren't sought beside a guest, while one of the host's own defects stands for any small group that was found with that atom less or more. Too few measurements could be compared to pass or fail our migration barriers in conducting compounds. The mean error of r²SCAN was 1.56 eV for 3 loosely measured activation energies of guests in films of TiN (205% of their size, with all of ours too high). Such measurements disagree widely, and a film may have open gaps between its grains. "], "members": [{"member": "(011) twin boundary", "r²SCAN": -0.26, "PBEsol": -0.46, "RPBE": -0.27}, {"member": "(101) twin boundary", "r²SCAN": 0.22, "PBEsol": 0.26, "RPBE": 0.2}, {"member": "(110) twin boundary", "note": "For B in place of Si, with one Si vacancy, at the boundary: its route along [001] passes a form with an atom on another element's site, and such routes weren't sought systematically.", "r²SCAN": -0.53, "PBEsol": -0.67, "RPBE": -0.49}, {"member": "(111) twin boundary", "note": "At the boundary a lone Si vacancy's lowest route passes through antisites in r²SCAN. Those weren't sought systematically beside the guest, so the guest's barrier may be too high, and its values don't compare with that vacancy's.", "r²SCAN": 0.24, "PBEsol": 0.14, "RPBE": 0.12}], "agreement": {"margin": 0.05, "all methods": {"on_each_member's_sign": {"agree": 4, "disagree": 0}, "on_each_pair's_order": {"agree": 5, "disagree": 0, "too_close_to_tell": 1}}, "PBEsol against r²SCAN": {"on_each_member's_sign": {"agree": 4, "disagree": 0}, "on_each_pair's_order": {"agree": 5, "disagree": 0, "too_close_to_tell": 1}, "mean_difference": -0.1, "mean_absolute_difference_as_percent_of_the_mean_size": 38.4, "mean_absolute_difference_in_changes_between_members_as_percent_of_their_mean_size": 27.2}, "RPBE against r²SCAN": {"on_each_member's_sign": {"agree": 4, "disagree": 0}, "on_each_pair's_order": {"agree": 5, "disagree": 0, "too_close_to_tell": 1}, "mean_difference": -0.0275, "mean_absolute_difference_as_percent_of_the_mean_size": 15.2, "mean_absolute_difference_in_changes_between_members_as_percent_of_their_mean_size": 17.6}}}]}